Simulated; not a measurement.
{"material": "amorphous Si₈₁Sr₁₉ oxide", "family": "silicate, aluminate and oxynitride glasses", "design": {"Al": 0, "Mg": 0, "Sr": 19, "La": 0, "Y": 0, "Sc": 0, "Ta": 0, "Ti": 0, "nitrogen": 0}, "nominal_atomic_percent": {"Si": 28.83, "Sr": 6.76, "O": 64.41}, "method": "One small cell of this glass, which a learned potential quenched from the melt. r²SCAN in the DFT code relaxed the atoms without spin, in a cell whose volume the potential had set, and HSE06 was run on the result. A gap lies between a cell's highest filled and lowest empty levels at Γ, so tail and defect states count. The formation energy is from the elements' crystals and O₂ and N₂ molecules, with no correction. The quench is many orders of magnitude faster than any real melt's, and the glass has no hydrogen or pores, so a deposited film may be denser or lighter. This composition may crystallise or unmix when it is really melted.", "check_against_measurements": "None of these values has been checked against measurements.", "atoms_in_the_cell": {"O": 52, "Si": 23, "Sr": 6}, "shows_crystalline_order": false, "formation_energy_ev_per_atom": -2.984, "r2scan_gap_ev": 4.36, "hse06_gap_ev": 5.4, "relaxation": {"converged": true, "steps": 12, "energy_change_ev": -0.18, "largest_force_left_ev_per_angstrom": 0.052}, "structure_from_the_learned_potential": {"cubic_cell_side_angstrom": 10.717, "positions_angstrom": {"O": [[4.45, 7.762, 10.44], [5.375, 1.619, 4.056], [7.853, 2.726, 7.641], [5.098, 5.935, 1.289], [10.175, 9.937, 4.6], [6.619, 3.865, 0.882], [7.909, 6.225, 5.571], [6.356, 8.244, 1.724], [4.915, 2.727, 7.809], [5.28, 6.43, 5.621], [7.116, 8.92, 6.598], [2.259, 4.199, 1.701], [9.557, 1.506, 3.489], [10.499, 3.422, 1.958], [3.126, 10.429, 3.204], [0.886, 4.906, 10.402], [3.743, 7.942, 2.34], [8.751, 0.859, 5.99], [9.743, 6.782, 9.754], [7.453, 5.745, 2.584], [10.29, 2.875, 6.324], [0.361, 9.531, 8.717], [10.387, 9.354, 2.065], [2.571, 6.743, 6.158], [1.25, 4.598, 5.639], [9.905, 0.076, 10.699], [5.876, 9.373, 8.992], [4.345, 7.761, 7.648], [1.506, 8.384, 3.783], [0.872, 1.047, 1.871], [6.738, 5.831, 7.877], [9.952, 1.227, 8.315], [10.716, 5.937, 1.958], [0.725, 5.823, 7.917], [3.098, 4.563, 7.56], [4.423, 2.49, 0.541], [6.562, 1.983, 9.767], [3.959, 8.519, 4.922], [9.511, 7.611, 3.731], [6.411, 0.635, 7.488], [8.411, 9.842, 8.662], [1.626, 7.409, 9.758], [4.193, 3.342, 5.285], [6.63, 1.32, 1.644], [1.128, 2.448, 4.14], [5.298, 4.197, 3.204], [7.592, 10.714, 3.795], [3.096, 9.477, 8.989], [7.362, 2.769, 3.869], [6.457, 4.085, 5.759], [2.272, 2.346, 6.616], [1.584, 9.782, 0.311]], "Si": [[6.789, 1.359, 3.262], [0.496, 6.23, 9.516], [4.961, 7.605, 1.301], [9.824, 10.539, 9.089], [4.477, 8.59, 9.032], [0.147, 2.135, 2.839], [3.708, 3.19, 6.8], [3.076, 8.9, 3.527], [6.411, 2.099, 8.162], [1.072, 2.975, 5.702], [10.652, 8.713, 3.592], [6.933, 9.874, 7.849], [1.905, 5.471, 6.85], [1.669, 9.034, 9.595], [6.189, 4.943, 2.044], [0.345, 10.441, 1.075], [0.779, 4.684, 1.379], [4.059, 7.399, 6.098], [9.173, 1.963, 7.092], [9.046, 0.349, 4.508], [6.013, 2.375, 0.523], [5.754, 3.28, 4.52], [6.59, 5.607, 6.314]], "Sr": [[9.329, 5.12, 3.971], [3.33, 2.007, 2.705], [8.671, 7.271, 7.648], [6.926, 8.098, 4.251], [8.796, 7.347, 1.257], [3.597, 4.614, 10.433]]}}, "structure_relaxed_by_dft": {"cubic_cell_side_angstrom": 10.717, "positions_angstrom": {"O": [[4.449, 7.75, 10.418], [5.437, 1.619, 4.014], [7.863, 2.745, 7.586], [5.058, 5.95, 1.314], [10.171, 9.911, 4.613], [6.616, 3.92, 0.873], [7.867, 6.187, 5.581], [6.322, 8.263, 1.704], [4.941, 2.673, 7.743], [5.255, 6.404, 5.615], [7.15, 8.885, 6.631], [2.238, 4.16, 1.755], [9.604, 1.518, 3.525], [10.471, 3.482, 2.025], [3.046, 10.416, 3.227], [0.935, 4.954, 10.453], [3.703, 7.979, 2.308], [8.746, 0.825, 5.99], [9.756, 6.788, 9.764], [7.405, 5.801, 2.587], [10.306, 2.814, 6.321], [0.397, 9.576, 8.743], [10.403, 9.386, 2.079], [2.565, 6.725, 6.191], [1.239, 4.581, 5.691], [9.921, 0.089, 10.71], [5.897, 9.353, 9.009], [4.373, 7.79, 7.62], [1.467, 8.33, 3.786], [0.869, 1.103, 1.855], [6.664, 5.724, 7.867], [9.903, 1.211, 8.328], [10.707, 5.981, 1.965], [0.787, 5.803, 7.98], [3.145, 4.524, 7.536], [4.452, 2.489, 0.541], [6.596, 2.064, 9.74], [3.927, 8.489, 4.903], [9.447, 7.634, 3.697], [6.487, 0.616, 7.523], [8.439, 9.777, 8.71], [1.623, 7.456, 9.788], [4.161, 3.293, 5.23], [6.668, 1.363, 1.603], [1.155, 2.478, 4.143], [5.281, 4.192, 3.175], [7.629, 0.048, 3.75], [3.123, 9.5, 9.003], [7.39, 2.858, 3.786], [6.418, 4.04, 5.734], [2.281, 2.317, 6.617], [1.613, 9.819, 0.337]], "Si": [[6.858, 1.426, 3.21], [0.513, 6.261, 9.56], [4.934, 7.617, 1.295], [9.825, 10.521, 9.111], [4.484, 8.586, 9.022], [0.166, 2.173, 2.852], [3.728, 3.153, 6.762], [3.027, 8.883, 3.522], [6.442, 2.101, 8.14], [1.087, 2.959, 5.712], [10.626, 8.696, 3.585], [6.969, 9.838, 7.875], [1.932, 5.444, 6.887], [1.697, 9.073, 9.619], [6.165, 4.971, 2.045], [0.36, 10.471, 1.094], [0.784, 4.723, 1.428], [4.048, 7.384, 6.088], [9.168, 1.932, 7.08], [9.065, 0.346, 4.5], [6.04, 2.429, 0.505], [5.738, 3.274, 4.468], [6.549, 5.556, 6.304]], "Sr": [[9.256, 5.116, 3.908], [3.361, 1.971, 2.688], [8.584, 7.145, 7.683], [6.9, 8.079, 4.246], [8.74, 7.382, 1.219], [3.574, 4.603, 10.499]]}}, "run_times": ["a learned potential's quench at 7 K/ps in LAMMPS, 4 melts to a run, 4 runs (399 atoms): 4,947 to 5,029 s each on 4 vCPUs (AMD EPYC).", "a learned potential's quench of 6 small cells in LAMMPS (79 atoms): 278 s on 4 vCPUs (AMD EPYC).", "r²SCAN relaxation, 6 runs (79 to 81 atoms): 33 to 74 s each on 16 vCPUs (AMD EPYC, Intel Xeon).", "r²SCAN single point, 6 runs (79 to 81 atoms): 6 to 11 s each on 16 vCPUs (AMD EPYC, Intel Xeon).", "HSE06 single point, 6 runs (79 to 81 atoms): 20 to 70 s each on 16 vCPUs (AMD EPYC, Intel Xeon)."]}